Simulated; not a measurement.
{"material": "F-43m VFeSb(110) on R3m BaTiO₃(11-20)", "family": "junctions of semiconductors and insulators", "design": {"substrate": "BaTiO3 R3m", "film": "VFeSb", "fit": 1}, "method": "One abrupt interface between two stoichiometric slabs in vacuum, at 0 K, with the film strained to the substrate. Indices are on the axes of each space group's standard setting. Each crystal was relaxed beforehand in r²SCAN+rVV10 in VASP. The learned potential PET-MAD ranked its faces and endings, and with D3 chose the arrangement, and but for magnetic metals and some other magnets set the film's thinning and inner displacements and each slab's far face, which DFT holds as they are. r²SCAN+rVV10 in our DFT code (PAW, 480 eV, dipole correction) relaxed up to 6 Å on each side of the interface, and the same atoms of each slab alone, for up to three pairs of endings. The values are those of the pair with the highest work of separation less the cost of its two cuts, which is the potential's less what the bare slabs gain in DFT. Band edges are those of the unstrained bulk crystals in HSE06, plus any spin–orbit shift from r²SCAN in VASP, lined up by the atoms' potentials in each slab's middle, and followed to the interface along any field there.", "check_against_measurements": {"summary": "The valence offsets were compared with published measurements on 103 pairs, whatever face was measured, and the conduction offsets on 40, many of them derived from measured gaps. They were 0.91 and 0.93 eV off (root mean square). Half of the valence offsets were within 0.38 eV, but 19 missed by over 1 eV, and the worst by 3.9 eV. Sorted afterwards, those with a face that is said to be made neutral by a partly filled plane, or with a warning of a field, did no better than predicting no change, and those with a gap of over 6 eV were about 1.2 eV off. The work and the dipole are unchecked. About a fifth of the library was added after this comparison: most of its magnets, ordered alloys and semimetals, every crystal of over 24 atoms, and those with Pr, Nd or a noble gas.", "properties": {"valence offset": {"bar": "missed, with a mean error in a change of 0.92 eV, against a bar of 0.35 and 1.76 for predicting no change", "least_change_taken_as_resolved": "0.95 eV"}, "conduction offset": {"bar": "missed, with a mean error in a change of 0.70 eV, against a bar of 0.35 and 1.42 for predicting no change", "least_change_taken_as_resolved": "0.95 eV"}}}, "known_limit": "Our DFT code often warns that a k-mesh, which is shifted off Γ, lacks the crystal's symmetry. For 107 bulk crystals with that warning, the HSE06 gaps were within 0.1 eV of VASP's. Its effect on the slabs is untested.", "warnings": ["Nothing tests how far the two crystals would react in time, or whether this interface could be grown. Other faces, endings or oxygen contents can give very different values."], "caution": "Some of these results are doubtful; see the notes after them.", "substrate": {"formula": "BaTiO3", "space_group": "R3m", "lattice_lengths_A": [5.654, 5.654, 6.944], "face": "(11-20)", "cells_in_the_ending": 1, "outer_planes_before_relaxing": "O, BaTiO at 1.4 Å, O₂ at 2.8 Å (the cut goes through a plane of O₂, and leaves it partly filled, with O)", "on_the_relaxed_bare_face": "each element's outermost atom lies at a depth of 0.0 Å for O, 1.0 Å for Ba and 1.2 Å for Ti", "hse06_gap_eV": 3.67, "r2scan_rvv10_gap_without_spin_orbit_coupling_eV": 2.6, "spin_orbit_coupling_included": true, "bare_ionisation_energy_eV": 7.02, "bare_electron_affinity_eV": 3.35}, "film": {"formula": "VFeSb", "space_group": "F-43m", "lattice_lengths_A": [5.738, 5.738, 5.738], "face": "(110)", "cells_in_the_ending": 1, "outer_planes_before_relaxing": "VFeSb, VFeSb at 2.0 Å", "on_the_relaxed_bare_face": "each element's outermost atom lies at a depth of 0.0 Å for Sb, 0.5 Å for Fe and 0.5 Å for V", "note": "The lattice lengths are the unstrained crystal's, and the bare levels the strained film's.", "hse06_gap_eV": 1.44, "r2scan_rvv10_gap_without_spin_orbit_coupling_eV": 0.6, "spin_orbit_coupling_included": true, "bare_ionisation_energy_eV": 4.95, "bare_electron_affinity_eV": 3.5}, "fit": "1 cell of VFeSb(110) on 1 of BaTiO₃(11-20), with [1-10] along [1-10-1], in 22.7 Å² and 68 atoms; the film is strained by −1.2% and −1.5% in the plane and +1.7% along its normal", "values": {"valence_offset_eV": 3.01, "conduction_offset_eV": 0.78, "work_of_separation_J_per_m2": 2.01, "shortest_distance_across_A": 1.81, "interface_dipole_eV": 0.94, "alignment": "staggered (type II), with the lower conduction edge in BaTiO₃ and the higher valence edge in VFeSb"}, "standard_errors": {"valence_offset_eV": 0.2, "conduction_offset_eV": 0.2, "interface_dipole_eV": 0.2}, "definitions": {"valence_offset_eV": "The film's valence edge less the substrate's.", "conduction_offset_eV": "The film's conduction edge less the substrate's.", "work_of_separation_J_per_m2": "The energy to part the interface into two relaxed slabs, with the film still strained.", "shortest_distance_across_A": "The shortest distance between an atom of the substrate and one of the film.", "interface_dipole_eV": "How far joining raises the film's levels against the substrate's, from where a common vacuum level puts them.", "standard_errors": "Rough allowances for tied endings, a field in a slab, charge in r²SCAN's bands or a semimetal's gap on the k-mesh. They aren't statistical, and leave out the method's own error."}, "search": ["the learned potential PET-MAD, with D3's dispersion, relaxed 32 placings, and has a work of separation of 2.08 J/m² for this one", "BaTiO₃ ends, before relaxing and in one cell of its face, in O, BaTiO at 1.4 Å, O₂ at 2.8 Å (the cut goes through a plane of O₂, and leaves it partly filled, with O)", "VFeSb ends, before relaxing and in one cell of its face, in VFeSb, VFeSb at 2.0 Å"], "other_endings": [], "bonding": "shortest distance across 1.81 Å (V–O, the film's atom first); contacts within 1.17 times their covalent radii and 0.7 Å of both atoms' shortest: V–O 4.4 per nm² at 1.81 Å, Fe–Ba 4.4 per nm² at 3.21 Å, Sb–Ti 4.4 per nm² at 3.21 Å, Sb–Ba 8.8 per nm² at 3.66–3.72 Å", "structure": {"cell_A": [[4.002, 0.0, 0.0], [0.015, 5.664, 0.0], [0.0, 0.0, 56.0]], "symbols": "O Ba Ti O O O Ba Ti O O O Ba Ti O O O Ba Ti O O O Ba Ti O O O Ba Ti O O O Ba Ti O O V Fe Sb V Fe Sb V Fe Sb V Fe Sb V Fe Sb V Fe Sb V Fe Sb V Fe Sb V Fe Sb V Fe Sb V Fe Sb", "substrate_atoms": 35, "positions_from_the_learned_potential_A": [[1.98, 4.23, 7.01], [4.0, 5.64, 8.05], [2.0, 3.03, 8.27], [3.96, 2.67, 8.19], [1.97, 4.16, 9.68], [1.96, 1.24, 9.53], [4.01, 2.82, 11.04], [2.06, 0.08, 10.99], [3.94, 5.61, 10.99], [1.96, 1.34, 12.41], [1.97, 4.17, 12.44], [4.01, 5.66, 13.84], [2.05, 2.89, 13.84], [3.94, 2.77, 13.84], [1.97, 4.17, 15.24], [1.96, 1.34, 15.27], [4.01, 2.83, 16.67], [2.04, 0.05, 16.67], [3.95, 5.6, 16.67], [1.96, 1.34, 18.06], [1.97, 4.17, 18.1], [4.01, 5.66, 19.49], [2.05, 2.89, 19.49], [3.94, 2.77, 19.49], [1.97, 4.18, 20.92], [1.97, 1.34, 20.99], [0.01, 2.79, 22.29], [2.05, 0.01, 22.32], [3.94, 5.59, 22.37], [1.94, 1.25, 23.83], [1.96, 4.12, 23.72], [4.0, 5.58, 25.26], [2.08, 2.84, 25.02], [3.92, 2.67, 25.11], [1.95, 4.12, 26.43], [1.96, 4.12, 48.56], [3.97, 5.46, 48.56], [1.95, 1.34, 48.99], [3.96, 1.16, 46.83], [1.96, 2.6, 46.74], [3.96, 4.0, 46.61], [1.96, 4.01, 44.6], [3.97, 5.4, 44.58], [1.95, 1.19, 44.7], [3.95, 1.14, 42.59], [1.96, 2.52, 42.59], [3.96, 3.98, 42.59], [1.96, 3.97, 40.53], [3.97, 5.36, 40.53], [1.95, 1.15, 40.53], [3.95, 1.14, 38.46], [1.96, 2.52, 38.46], [3.96, 3.98, 38.46], [1.96, 3.97, 36.4], [3.97, 5.36, 36.4], [1.95, 1.15, 36.4], [3.95, 1.14, 34.33], [1.96, 2.52, 34.33], [3.96, 3.98, 34.33], [1.96, 4.01, 32.28], [3.97, 5.4, 32.34], [1.95, 1.19, 32.25], [3.96, 1.23, 30.17], [1.96, 2.62, 30.23], [3.96, 4.03, 30.28], [1.96, 4.36, 28.2], [3.97, 5.59, 28.42], [1.95, 1.43, 28.01]], "relaxed_positions_A": [[1.98, 4.23, 7.01], [4.0, 5.64, 8.05], [2.0, 3.03, 8.27], [3.96, 2.67, 8.19], [1.97, 4.16, 9.68], [1.96, 1.24, 9.53], [4.01, 2.82, 11.04], [2.06, 0.08, 10.99], [3.94, 5.61, 10.99], [1.96, 1.34, 12.41], [1.97, 4.17, 12.44], [4.01, 5.66, 13.84], [2.05, 2.89, 13.84], [3.94, 2.77, 13.84], [1.97, 4.17, 15.24], [1.96, 1.34, 15.27], [4.01, 2.83, 16.67], [2.04, 0.05, 16.67], [3.95, 5.6, 16.67], [1.96, 1.34, 18.06], [1.97, 4.17, 18.1], [4.01, 5.66, 19.49], [2.05, 2.89, 19.49], [3.94, 2.77, 19.49], [1.97, 4.19, 20.89], [1.96, 1.35, 20.96], [0.01, 2.8, 22.3], [2.05, 0.02, 22.32], [3.94, 5.6, 22.34], [1.95, 1.27, 23.81], [1.96, 4.14, 23.7], [4.01, 5.62, 25.19], [2.09, 2.87, 25.06], [3.92, 2.72, 25.09], [1.96, 4.21, 26.41], [1.95, 4.14, 48.53], [3.96, 5.48, 48.53], [1.95, 1.36, 48.96], [3.95, 1.18, 46.81], [1.95, 2.62, 46.72], [3.95, 4.02, 46.58], [1.95, 4.03, 44.57], [3.96, 5.42, 44.56], [1.94, 1.21, 44.67], [3.95, 1.16, 42.56], [1.95, 2.54, 42.56], [3.95, 4.0, 42.56], [1.95, 3.99, 40.5], [3.96, 5.38, 40.5], [1.95, 1.17, 40.5], [3.95, 1.16, 38.44], [1.95, 2.54, 38.44], [3.95, 4.0, 38.44], [1.95, 3.99, 36.37], [3.96, 5.38, 36.37], [1.95, 1.17, 36.37], [3.95, 1.16, 34.31], [1.95, 2.54, 34.31], [3.95, 4.0, 34.31], [1.95, 4.01, 32.27], [3.96, 5.39, 32.29], [1.95, 1.19, 32.22], [3.95, 1.16, 30.13], [1.95, 2.59, 30.15], [3.95, 3.98, 30.27], [1.95, 4.32, 28.22], [3.95, 5.55, 28.4], [1.94, 1.41, 27.92]], "largest_force_eV_per_A": 0.047}, "notes_on_the_results": {"warnings": ["BaTiO₃'s bare levels, and so the dipole, are those of its partly filled plane, and may be far from a real surface's. So may the line-up, where the crystals hardly bond.", "Alone, the slab of VFeSb has states deep in its gap, as a face that isn't fully reconstructed does. Its bare levels, the dipole and the work may therefore be far from a real surface's, and so may the line-up where the crystals hardly bond.", "In r²SCAN's narrower gaps the two crystals' bands overlap, so charge that passes between them may make the offsets too small."]}, "run_times": ["structure search with the learned potential PET-MAD and D3 (68 atoms): 133 s on 16 vCPUs (AMD EPYC).", "r²SCAN+rVV10 potentials and edges of a bulk crystal in our DFT code, 2 runs (3 to 5 atoms): 7 to 8 s each on 16 vCPUs (Intel Xeon).", "HSE06 band edges of a bulk crystal in our DFT code, 2 runs (3 to 5 atoms): 6 to 13 s each on 16 vCPUs (AMD EPYC).", "r²SCAN+rVV10 relaxation of a slab in our DFT code, 3 runs (33 to 68 atoms): 58 to 129 s each on 16 vCPUs (AMD EPYC).", "r²SCAN+rVV10 single point of a slab in our DFT code, 3 runs (33 to 68 atoms): 17 to 88 s each on 16 vCPUs (AMD EPYC, Intel Xeon)."]}